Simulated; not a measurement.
{"material": "P6₃/mmc Ti₂AlC(0001) on I-42m Cu₂WS₄(001)", "family": "metals on semiconductors and insulators", "design": {"substrate": "Cu2WS4", "film": "Ti2AlC", "fit": 1}, "method": "One abrupt interface between two stoichiometric slabs in vacuum, at 0 K, with the film strained to the substrate. Indices are on the axes of each space group's standard setting. Each crystal was relaxed beforehand in r²SCAN+rVV10 in VASP. The learned potential PET-MAD ranked its faces and endings, and with D3 chose the arrangement, and but for magnetic metals and some other magnets set the film's thinning and inner displacements and each slab's far face, which DFT holds as they are. r²SCAN+rVV10 in our DFT code (PAW, 480 eV, dipole correction) relaxed up to 6 Å on each side of the interface, and the same atoms of each slab alone, for up to three pairs of endings. The values are those of the pair with the highest work of separation less the cost of its two cuts, which is the potential's less what the bare slabs gain in DFT. Band edges are those of the unstrained bulk crystals in HSE06, plus any spin–orbit shift from r²SCAN in VASP, lined up by the atoms' potentials in each slab's middle, and followed to the interface along any field there.", "check_against_measurements": {"summary": "The barriers were compared with published measurements on 249 pairs, whatever face was measured and with a pair's two barriers related by its measured gap, and were 0.45 eV off for electrons and 0.53 for holes (root mean square), with the largest misses on wide gaps. Their differences between two substrates under one metal beat predicting none, though for electrons only narrowly without the gaps of over 5 eV, but those between two metals on one substrate didn't: they were 0.44 eV off against 0.38, though 70% of those measured at 0.2 eV or more had the right sign. The works were compared with those of 62 pairs, mostly from liquid drops on ceramics or glass and then raised by 28% (the median by which the solid metals' calculated surface energies exceed their liquids' measured surface tensions), and were 0.76 J/m² too high on average, most of all on nitrides, SiC and diamond, and their differences were worse than predicting none (1.04 against 0.54 J/m²). The dipole is unchecked. Where two metals' barriers were calculated to differ by 0.65 eV or more, the measured difference was typically a third of that, so a ranking of metals is the calculation's, and may not hold in real contacts. The 25 electron barriers that were calculated at 0.6 eV or less, with 1.5 eV or more for holes, were 0.5 eV too low on average. About a fifth of the library was added after this comparison: most of its magnets, ordered alloys and semimetals, every crystal of over 24 atoms, and those with Pr, Nd or a noble gas. Eleven electron barriers with those metals, seven of them Cr's, were then 0.77 eV off, or 0.43 without Cr on BN, which was 2.2 eV too low. Three more were stopped unfinished.", "properties": {"electron barrier": {"bar": "missed, with an error in a change of substrate of 0.63 eV, against a bar of 0.40 and 1.31 for predicting no change", "least_change_taken_as_resolved": "0.65 eV"}, "hole barrier": {"bar": "missed, with an error in a change of substrate of 0.80 eV, against a bar of 0.40 and 1.71 for predicting no change", "least_change_taken_as_resolved": "0.8 eV"}}, "failed": {"a barrier's change between two metals on one substrate": "an error of 0.44 eV, against a bar of 0.40 and 0.38 for predicting no change", "work of separation": "an error in a change of 1.04 J/m², against a bar of 0.45 and 0.54 for predicting no change"}}, "known_limit": "Against measurements of liquid metals on crystals with a gap, this method's works of separation did worse than predicting no change. They are those of ideal, clean faces, and can be many times the measured ones, above all on diamond, SiC and nitrides. Our DFT code often warns that a k-mesh, which is shifted off Γ, lacks the crystal's symmetry. For 107 bulk crystals with that warning, the HSE06 gaps were within 0.1 eV of VASP's. Its effect on the slabs is untested.", "warnings": ["Nothing tests how far the two crystals would react in time, or whether this interface could be grown. Other faces, endings or oxygen contents can give very different values."], "caution": "Some of these results are doubtful; see the notes after them.", "substrate": {"formula": "Cu2WS4", "space_group": "I-42m", "lattice_lengths_A": [5.397, 5.397, 10.104], "face": "(001)", "cells_in_the_ending": 1, "outer_planes_before_relaxing": "S₂, Cu₂W at 1.3 Å, S₂ at 2.6 Å", "on_the_relaxed_bare_face": "each element's outermost atom lies at a depth of 0.0 Å for S, 1.3 Å for W and 1.3 Å for Cu", "hse06_gap_eV": 2.3, "r2scan_rvv10_gap_without_spin_orbit_coupling_eV": 1.61, "spin_orbit_coupling_included": true, "bare_ionisation_energy_eV": 6.33, "bare_electron_affinity_eV": 4.02}, "film": {"formula": "Ti2AlC", "space_group": "P6_3/mmc", "lattice_lengths_A": [3.052, 3.052, 13.682], "face": "(0001)", "cells_in_the_ending": 1, "outer_planes_before_relaxing": "Ti, C at 1.1 Å, Ti at 2.3 Å", "on_the_relaxed_bare_face": "each element's outermost atom lies at a depth of 0.0 Å for Ti, 1.1 Å for C and 4.6 Å for Al", "note": "The lattice lengths are the unstrained crystal's, and the bare levels the strained film's.", "bare_work_function_eV": 4.78}, "fit": "15 cells of Ti₂AlC(0001) on 4 of Cu₂WS₄(001), with [25-70] along [100], in 116.5 Å² and 232 atoms; the film is strained by +0.0% and −3.7% in the plane and +1.1% along its normal", "values": {"electron_barrier_eV": 0.63, "hole_barrier_eV": 1.67, "work_of_separation_J_per_m2": 2.88, "shortest_distance_across_A": 2.35, "interface_dipole_eV": 0.13}, "standard_errors": {}, "definitions": {"electron_barrier_eV": "The substrate's conduction edge less the Fermi level.", "hole_barrier_eV": "The Fermi level less the substrate's valence edge.", "work_of_separation_J_per_m2": "The energy to part the interface into two relaxed slabs, with the film still strained.", "shortest_distance_across_A": "The shortest distance between an atom of the substrate and one of the film.", "interface_dipole_eV": "How far joining raises the film's levels against the substrate's, from where a common vacuum level puts them."}, "search": ["the learned potential PET-MAD, with D3's dispersion, relaxed 32 placings of 2 pairs of endings, and has a work of separation of 3.20 J/m² for this one", "Cu₂WS₄ ends, before relaxing and in one cell of its face, in S₂, Cu₂W at 1.3 Å, S₂ at 2.6 Å", "Ti₂AlC ends, before relaxing and in one cell of its face, in Ti, C at 1.1 Å, Ti at 2.3 Å"], "other_endings": [], "bonding": "shortest distance across 2.35 Å (Ti–S, the film's atom first); contacts within 1.17 times their covalent radii and 0.7 Å of both atoms' shortest: Ti–S 21.5 per nm² at 2.35–2.72 Å, Ti–Cu 4.3 per nm² at 2.53–2.99 Å, Ti–W 3.4 per nm² at 2.63–3.14 Å", "structure": {"cell_A": [[10.795, 0.0, 0.0], [0.0, 10.795, 0.0], [0.0, 0.0, 44.8]], "symbols": "S S Cu Cu W S S S S Cu Cu W S S S S Cu Cu W S S S S Cu Cu W S S S S Cu Cu W S S S S Cu Cu W S S S S Cu Cu W S S S S Cu Cu W S S S S Cu Cu W S S S S Cu Cu W S S S S Cu Cu W S S S S Cu Cu W S S S S Cu Cu W S S S S Cu Cu W S S S S Cu Cu W S S S S Cu Cu W S S Al Ti C Ti Al Ti C Ti Al Ti C Ti Al Ti C Ti Al Ti C Ti Al Ti C Ti Al Ti C Ti Al Ti C Ti Al Ti C Ti Al Ti C Ti Al Ti C Ti Al Ti C Ti Al Ti C Ti Al Ti C Ti Al Ti C Ti Al Ti C Ti Al Ti C Ti Al Ti C Ti Al Ti C Ti Al Ti C Ti Al Ti C Ti Al Ti C Ti Al Ti C Ti Al Ti C Ti Al Ti C Ti Al Ti C Ti Al Ti C Ti Al Ti C Ti Al Ti C Ti Al Ti C Ti", "substrate_atoms": 112, "positions_from_the_learned_potential_A": [[3.99, 3.99, 6.86], [1.41, 1.41, 6.86], [0.0, 2.69, 8.17], [2.7, 0.0, 8.16], [2.7, 2.7, 8.15], [1.41, 3.98, 9.45], [3.98, 1.41, 9.45], [1.29, 1.29, 11.98], [4.11, 4.11, 11.98], [2.7, 0.0, 13.27], [0.0, 2.7, 13.27], [0.0, 0.0, 13.27], [4.11, 1.29, 14.56], [1.29, 4.11, 14.56], [3.99, 3.99, 17.03], [1.41, 1.41, 17.03], [0.0, 2.7, 18.32], [2.7, 0.0, 18.32], [2.7, 2.7, 18.32], [1.41, 3.99, 19.61], [3.99, 1.41, 19.61], [1.05, 1.21, 21.88], [4.18, 4.05, 22.8], [2.62, 10.74, 22.74], [10.74, 2.54, 23.37], [10.7, 10.63, 23.21], [3.17, 0.68, 24.78], [1.62, 3.47, 24.61], [3.99, 9.38, 6.86], [1.41, 6.81, 6.86], [0.0, 8.09, 8.17], [2.7, 5.4, 8.16], [2.7, 8.1, 8.15], [1.41, 9.38, 9.45], [3.98, 6.81, 9.45], [1.29, 6.69, 11.98], [4.11, 9.51, 11.98], [2.7, 5.4, 13.27], [0.0, 8.1, 13.27], [0.0, 5.4, 13.27], [4.11, 6.69, 14.56], [1.29, 9.51, 14.56], [3.99, 9.38, 17.03], [1.41, 6.81, 17.03], [0.0, 8.1, 18.32], [2.7, 5.4, 18.32], [2.7, 8.1, 18.32], [1.41, 9.38, 19.61], [3.99, 6.81, 19.61], [1.53, 6.4, 22.5], [4.36, 9.71, 22.01], [2.84, 5.56, 24.2], [0.01, 7.94, 23.0], [0.09, 5.29, 23.83], [4.58, 7.24, 24.75], [0.98, 9.25, 24.73], [9.39, 3.99, 6.86], [6.8, 1.41, 6.86], [5.4, 2.69, 8.17], [8.09, 0.0, 8.16], [8.1, 2.7, 8.15], [6.81, 3.98, 9.45], [9.38, 1.41, 9.45], [6.69, 1.29, 11.98], [9.51, 4.11, 11.98], [8.1, 0.0, 13.27], [5.4, 2.7, 13.27], [5.4, 0.0, 13.27], [9.51, 1.29, 14.56], [6.69, 4.11, 14.56], [9.38, 3.99, 17.03], [6.81, 1.41, 17.03], [5.4, 2.7, 18.32], [8.1, 0.0, 18.32], [8.1, 2.7, 18.32], [6.81, 3.99, 19.61], [9.38, 1.41, 19.61], [6.49, 1.57, 22.52], [9.7, 4.13, 22.25], [8.01, 0.02, 23.02], [5.52, 2.78, 24.3], [5.33, 0.1, 23.76], [9.37, 1.07, 24.66], [7.23, 4.62, 24.81], [9.39, 9.38, 6.86], [6.8, 6.81, 6.86], [5.4, 8.09, 8.17], [8.09, 5.4, 8.16], [8.1, 8.1, 8.15], [6.81, 9.38, 9.45], [9.38, 6.81, 9.45], [6.69, 6.69, 11.98], [9.51, 9.51, 11.98], [8.1, 5.4, 13.27], [5.4, 8.1, 13.27], [5.4, 5.4, 13.27], [9.51, 6.69, 14.56], [6.69, 9.51, 14.56], [9.38, 9.38, 17.03], [6.81, 6.81, 17.03], [5.4, 8.1, 18.32], [8.1, 5.4, 18.32], [8.1, 8.1, 18.32], [6.81, 9.38, 19.61], [9.38, 6.81, 19.61], [6.7, 6.65, 21.85], [9.42, 9.4, 21.89], [8.28, 5.62, 23.01], [5.67, 8.25, 23.0], [5.6, 5.57, 23.52], [9.39, 7.01, 24.64], [7.01, 9.41, 24.6], [6.61, 7.8, 37.94], [5.39, 9.01, 35.68], [7.06, 9.5, 34.51], [6.58, 7.82, 33.35], [5.37, 9.03, 31.08], [6.58, 7.81, 28.81], [7.07, 9.49, 27.66], [5.41, 8.99, 26.47], [7.33, 4.92, 37.94], [6.11, 6.13, 35.68], [7.78, 6.62, 34.51], [7.3, 4.94, 33.35], [6.09, 6.15, 31.08], [7.29, 4.95, 28.82], [7.77, 6.61, 27.61], [6.06, 6.11, 26.45], [8.05, 2.04, 37.94], [6.83, 3.26, 35.68], [8.5, 3.74, 34.51], [8.02, 2.06, 33.35], [6.81, 3.27, 31.08], [8.03, 2.05, 28.84], [8.5, 3.73, 27.68], [6.8, 3.22, 26.6], [3.73, 8.52, 37.94], [2.51, 9.73, 35.68], [4.18, 10.22, 34.51], [3.7, 8.54, 33.35], [2.49, 9.75, 31.08], [3.69, 8.56, 28.83], [4.21, 10.21, 27.66], [2.54, 9.78, 26.48], [4.45, 5.64, 37.94], [3.23, 6.85, 35.68], [4.9, 7.34, 34.51], [4.42, 5.66, 33.35], [3.21, 6.87, 31.08], [4.42, 5.65, 28.84], [4.9, 7.33, 27.73], [3.22, 6.84, 26.6], [5.17, 2.76, 37.94], [3.95, 3.97, 35.68], [5.62, 4.46, 34.51], [5.14, 2.78, 33.35], [3.93, 3.99, 31.08], [5.13, 2.78, 28.82], [5.6, 4.46, 27.65], [3.92, 3.97, 26.45], [5.89, 10.68, 37.94], [4.67, 1.1, 35.68], [6.34, 1.58, 34.51], [5.86, 10.7, 33.35], [4.65, 1.12, 31.08], [5.87, 10.69, 28.82], [6.37, 1.54, 27.7], [4.73, 1.1, 26.49], [0.85, 9.24, 37.94], [10.42, 10.45, 35.68], [1.3, 0.14, 34.51], [0.82, 9.26, 33.35], [10.4, 10.47, 31.08], [0.81, 9.27, 28.79], [1.31, 0.15, 27.61], [10.45, 10.47, 26.41], [1.57, 6.36, 37.94], [0.35, 7.57, 35.68], [2.02, 8.06, 34.51], [1.54, 6.38, 33.35], [0.33, 7.59, 31.08], [1.52, 6.39, 28.83], [2.01, 8.07, 27.66], [0.33, 7.56, 26.43], [2.29, 3.48, 37.94], [1.07, 4.69, 35.68], [2.74, 5.18, 34.51], [2.26, 3.5, 33.35], [1.05, 4.71, 31.08], [2.26, 3.5, 28.83], [2.75, 5.16, 27.68], [1.06, 4.73, 26.53], [3.01, 0.6, 37.94], [1.79, 1.82, 35.68], [3.46, 2.3, 34.51], [2.98, 0.63, 33.35], [1.77, 1.84, 31.08], [2.99, 0.63, 28.81], [3.47, 2.31, 27.63], [1.84, 1.85, 26.46], [9.49, 7.08, 37.94], [8.27, 8.29, 35.68], [9.94, 8.78, 34.51], [9.46, 7.1, 33.35], [8.24, 8.31, 31.08], [9.44, 7.12, 28.8], [9.94, 8.78, 27.59], [8.25, 8.28, 26.44], [10.21, 4.2, 37.94], [8.99, 5.41, 35.68], [10.66, 5.9, 34.51], [10.18, 4.22, 33.35], [8.96, 5.43, 31.08], [10.17, 4.23, 28.83], [10.64, 5.91, 27.68], [8.98, 5.4, 26.47], [0.13, 1.32, 37.94], [9.7, 2.54, 35.68], [0.58, 3.02, 34.51], [0.1, 1.35, 33.35], [9.68, 2.55, 31.08], [0.12, 1.34, 28.81], [0.59, 3.02, 27.67], [9.74, 2.55, 26.52], [8.77, 9.96, 37.94], [7.55, 0.38, 35.68], [9.22, 0.86, 34.51], [8.74, 9.98, 33.35], [7.53, 0.4, 31.08], [8.75, 9.98, 28.78], [9.23, 0.86, 27.67], [7.54, 0.35, 26.42]], "relaxed_positions_A": [[3.99, 3.99, 6.86], [1.41, 1.41, 6.86], [0.0, 2.69, 8.17], [2.7, 0.0, 8.16], [2.7, 2.7, 8.15], [1.41, 3.98, 9.45], [3.98, 1.41, 9.45], [1.29, 1.29, 11.98], [4.11, 4.11, 11.98], [2.7, 0.0, 13.27], [0.0, 2.7, 13.27], [0.0, 0.0, 13.27], [4.11, 1.29, 14.56], [1.29, 4.11, 14.56], [3.99, 3.99, 17.03], [1.41, 1.41, 17.03], [0.0, 2.7, 18.32], [2.7, 0.0, 18.32], [2.7, 2.7, 18.32], [1.41, 3.99, 19.61], [3.99, 1.41, 19.61], [1.1, 1.16, 22.03], [3.95, 4.23, 24.01], [2.03, 9.82, 21.83], [9.68, 1.97, 21.82], [10.59, 10.61, 23.16], [3.25, 0.78, 24.7], [0.85, 3.18, 24.7], [3.99, 9.38, 6.86], [1.41, 6.81, 6.86], [0.0, 8.09, 8.17], [2.7, 5.4, 8.16], [2.7, 8.1, 8.15], [1.41, 9.38, 9.45], [3.98, 6.81, 9.45], [1.29, 6.69, 11.98], [4.11, 9.51, 11.98], [2.7, 5.4, 13.27], [0.0, 8.1, 13.27], [0.0, 5.4, 13.27], [4.11, 6.69, 14.56], [1.29, 9.51, 14.56], [3.99, 9.38, 17.03], [1.41, 6.81, 17.03], [0.0, 8.1, 18.32], [2.7, 5.4, 18.32], [2.7, 8.1, 18.32], [1.41, 9.38, 19.61], [3.99, 6.81, 19.61], [1.46, 6.28, 22.36], [4.25, 9.94, 22.03], [2.44, 6.04, 24.38], [0.29, 8.06, 22.74], [0.02, 5.22, 23.86], [3.87, 8.02, 24.61], [0.98, 9.25, 24.69], [9.39, 3.99, 6.86], [6.8, 1.41, 6.86], [5.4, 2.69, 8.17], [8.09, 0.0, 8.16], [8.1, 2.7, 8.15], [6.81, 3.98, 9.45], [9.38, 1.41, 9.45], [6.69, 1.29, 11.98], [9.51, 4.11, 11.98], [8.1, 0.0, 13.27], [5.4, 2.7, 13.27], [5.4, 0.0, 13.27], [9.51, 1.29, 14.56], [6.69, 4.11, 14.56], [9.38, 3.99, 17.03], [6.81, 1.41, 17.03], [5.4, 2.7, 18.32], [8.1, 0.0, 18.32], [8.1, 2.7, 18.32], [6.81, 3.99, 19.61], [9.38, 1.41, 19.61], [6.4, 1.68, 22.45], [9.6, 4.14, 22.23], [8.02, 0.25, 22.84], [5.85, 2.66, 24.4], [5.38, 0.13, 23.83], [9.27, 1.06, 24.72], [7.14, 4.67, 24.77], [9.39, 9.38, 6.86], [6.8, 6.81, 6.86], [5.4, 8.09, 8.17], [8.09, 5.4, 8.16], [8.1, 8.1, 8.15], [6.81, 9.38, 9.45], [9.38, 6.81, 9.45], [6.69, 6.69, 11.98], [9.51, 9.51, 11.98], [8.1, 5.4, 13.27], [5.4, 8.1, 13.27], [5.4, 5.4, 13.27], [9.51, 6.69, 14.56], [6.69, 9.51, 14.56], [9.38, 9.38, 17.03], [6.81, 6.81, 17.03], [5.4, 8.1, 18.32], [8.1, 5.4, 18.32], [8.1, 8.1, 18.32], [6.81, 9.38, 19.61], [9.38, 6.81, 19.61], [6.44, 6.54, 22.19], [9.32, 9.33, 21.87], [8.45, 5.91, 22.81], [5.9, 8.6, 22.61], [5.18, 6.15, 24.15], [9.44, 6.99, 24.62], [7.03, 9.41, 24.55], [6.73, 7.8, 37.94], [5.5, 9.01, 35.69], [7.18, 9.5, 34.51], [6.69, 7.82, 33.35], [5.48, 9.03, 31.09], [6.72, 7.81, 28.82], [7.18, 9.48, 27.64], [5.49, 8.94, 26.45], [7.44, 4.92, 37.94], [6.22, 6.14, 35.69], [7.9, 6.62, 34.51], [7.41, 4.94, 33.35], [6.2, 6.15, 31.09], [7.44, 4.94, 28.86], [7.92, 6.61, 27.63], [6.21, 6.07, 26.57], [8.16, 2.05, 37.94], [6.94, 3.26, 35.69], [8.62, 3.74, 34.51], [8.13, 2.07, 33.35], [6.92, 3.28, 31.09], [8.16, 2.04, 28.83], [8.65, 3.73, 27.66], [6.96, 3.22, 26.61], [3.85, 8.52, 37.94], [2.62, 9.73, 35.69], [4.3, 10.22, 34.51], [3.82, 8.54, 33.35], [2.6, 9.75, 31.09], [3.8, 8.55, 28.81], [4.32, 10.2, 27.61], [2.68, 9.72, 26.37], [4.57, 5.64, 37.94], [3.34, 6.85, 35.69], [5.02, 7.34, 34.51], [4.54, 5.66, 33.35], [3.32, 6.87, 31.09], [4.55, 5.63, 28.89], [5.03, 7.32, 27.73], [3.39, 6.8, 26.61], [5.29, 2.76, 37.94], [4.06, 3.98, 35.69], [5.74, 4.46, 34.51], [5.25, 2.79, 33.35], [4.04, 4.0, 31.09], [5.25, 2.75, 28.85], [5.75, 4.42, 27.73], [4.14, 4.04, 26.42], [6.01, 10.68, 37.94], [4.78, 1.1, 35.69], [6.46, 1.58, 34.51], [5.97, 10.7, 33.35], [4.76, 1.12, 31.09], [5.98, 10.67, 28.81], [6.48, 1.54, 27.7], [4.83, 1.12, 26.48], [0.97, 9.24, 37.94], [10.54, 10.45, 35.69], [1.42, 0.14, 34.51], [0.94, 9.26, 33.35], [10.52, 10.47, 31.09], [0.94, 9.26, 28.75], [1.44, 0.13, 27.55], [10.53, 10.47, 26.39], [1.69, 6.36, 37.94], [0.47, 7.57, 35.69], [2.14, 8.06, 34.51], [1.66, 6.38, 33.35], [0.45, 7.59, 31.09], [1.65, 6.39, 28.82], [2.14, 8.06, 27.61], [0.47, 7.53, 26.39], [2.41, 3.48, 37.94], [1.19, 4.7, 35.69], [2.86, 5.18, 34.51], [2.38, 3.51, 33.35], [1.16, 4.72, 31.09], [2.4, 3.49, 28.82], [2.88, 5.15, 27.7], [1.2, 4.72, 26.51], [3.13, 0.61, 37.94], [1.91, 1.82, 35.69], [3.58, 2.3, 34.51], [3.1, 0.63, 33.35], [1.88, 1.84, 31.09], [3.1, 0.61, 28.77], [3.6, 2.31, 27.61], [1.96, 1.86, 26.44], [9.6, 7.08, 37.94], [8.38, 8.29, 35.69], [10.06, 8.78, 34.51], [9.57, 7.1, 33.35], [8.36, 8.31, 31.09], [9.59, 7.11, 28.78], [10.06, 8.77, 27.55], [8.34, 8.26, 26.42], [10.32, 4.2, 37.94], [9.1, 5.42, 35.69], [10.78, 5.9, 34.51], [10.29, 4.23, 33.35], [9.08, 5.43, 31.09], [10.3, 4.23, 28.82], [10.78, 5.9, 27.65], [9.07, 5.4, 26.47], [0.25, 1.33, 37.94], [9.82, 2.54, 35.69], [0.7, 3.02, 34.51], [0.22, 1.35, 33.35], [9.8, 2.56, 31.09], [0.25, 1.32, 28.78], [0.73, 3.02, 27.71], [9.89, 2.56, 26.48], [8.88, 9.96, 37.94], [7.66, 0.38, 35.69], [9.34, 0.86, 34.51], [8.85, 9.98, 33.35], [7.64, 0.4, 31.09], [8.87, 9.96, 28.76], [9.35, 0.85, 27.68], [7.64, 0.35, 26.45]], "largest_force_eV_per_A": 0.041}, "notes_on_the_results": {"warnings": ["The joined cell has rearranged, moving an atom of Cu in Cu₂WS₄ by 2.0 Å, and another search could end elsewhere.", "The crystals have begun to react or mix, and the values include that. These atoms have lost at least half of their shortest bonds to their own crystal, and are bonded to the other: 2 S of Cu₂WS₄ (from Cu to Ti)."]}, "run_times": ["structure search with the learned potential PET-MAD and D3 (232 atoms): 445 s on 16 vCPUs (AMD EPYC).", "r²SCAN+rVV10 potentials and edges of a bulk crystal in our DFT code (7 atoms): 9 s on 16 vCPUs (AMD EPYC).", "HSE06 band edges of a bulk crystal in our DFT code (7 atoms): 12 s on 16 vCPUs (AMD EPYC).", "r²SCAN+rVV10 relaxation of a slab in our DFT code, 3 runs (112 to 232 atoms): 71 to 3,114 s each on 16 vCPUs (AMD EPYC, Intel Xeon).", "r²SCAN+rVV10 single point of a slab in our DFT code (232 atoms): 706 s on 60 vCPUs (Intel Xeon).", "r²SCAN+rVV10 single point of a slab in our DFT code, 2 runs (112 to 120 atoms): 140 to 162 s each on 16 vCPUs (AMD EPYC)."]}